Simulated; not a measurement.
{"formula": "Ra2YNbO6", "space_group": "Fm-3m", "property": "effective masses", "method": {"name": "r²SCAN without spin–orbit coupling or phonons, as the bare bands' conductivity masses, averaged over each edge's carriers at 300 K", "program": "The DFT code and BoltzTraP2 26.3.1", "known_error": "In our tests against HSE06 with spin–orbit coupling, r²SCAN's mean masses were 8% off for the electrons of 12 semiconductors and 13% off for the holes of nine, which were mostly too light."}, "notes": ["The distance to the next band is the least at one k-point, among the states within 0.1 eV of the edge.", "The remaining notes are on the crystal's structure and ground state.", "Nearly all the compounds of Ra from which the hull is built are copies of like elements' compounds, so a missing competing phase is likelier than usual.", "In a wide-gap oxide of Ti, V, Nb, Ta, Mo or W, the gap in r²SCAN is typically 0 to 15% below the measured edge of absorption, by our tests."], "values": {"electron_mass_mₑ": 0.76, "electron_density_of_states_mass_mₑ": 3.2, "effective_density_of_conduction_states_at_300_K_per_cm3": 1.4e+20, "conduction_bottom_at": "X", "distance_to_the_next_conduction_band_eV": 0.0, "hole_mass_mₑ": 2.4, "hole_density_of_states_mass_mₑ": 10, "effective_density_of_valence_states_at_300_K_per_cm3": 8e+20, "valence_top_at": "Γ", "distance_to_the_next_valence_band_eV": 0.0}, "structure": {"cell": {"a": 8.541}, "sites": [["Ra", "8c", 0.25, 0.25, 0.25], ["Y", "4a", 0, 0, 0], ["Nb", "4b", 0.5, 0.5, 0.5], ["O", "24e", 0.2649, 0, 0]], "relaxed_in": "r²SCAN", "starting_structure": "a guess, made by putting other elements into another crystal's structure, with its cell estimated from like compounds, by learned potentials and a fit to DFT's volumes"}, "ground_state": {"method": "r²SCAN", "program": "dft", "energy_above_hull_meV_per_atom": 0, "magnetic_order": "none"}, "notes_on_the_results": {"notes": ["Three bands meet at the valence top, to within 5 meV."]}, "run_times": {"this_property": ["r²SCAN single point with band energies, 4 runs (10 atoms, 4×4×4 k-mesh): from 7 s (bands at 1 k-point) to 33 s (bands at 108 k-points) on 4 vCPUs (Intel Xeon), summing to 60 s.", "r²SCAN single point with band energies, 3 runs (10 atoms, 4×4×4 k-mesh): from 8 s (bands at 247 k-points) to 17 s (bands at 320 k-points) on 16 vCPUs (Intel Xeon), summing to 41 s.", "BoltzTraP2, band interpolation and Boltzmann transport (10 atoms, 9 bands, 358 irreducible k-points): 16 s on 4 vCPUs (AMD EPYC).", "Together these used 16 vCPU-minutes."]}}